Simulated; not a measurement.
{"series": "Interstitials diffusing along the coincidence interface of NiAl(110) with N-terminated wurtzite AlN(000-1)", "what_changes": "the moving element", "about": "These values are gathered from the members' own records, and the series may have further members that aren't given here. A pair of members is compared in the methods that have both. The methods disagree on it if two put it in opposite orders, each by more than any stated margin, and it's otherwise too close to tell if one is within that margin. Signs are counted likewise. A percentage is null where the mean size is within the margin. Agreement between methods doesn't show that they're right.", "quantities": [{"quantity": "migration barrier in the easiest direction, in eV", "methods_and_checks": ["r²SCAN forms and saddles in the DFT code, from a learned potential's search, with the other methods as single points on those structures, scaled to their own lattices. They're at 0 K, with one defect in a small periodic cell. Each migration barrier counts from the lowest state in its own cell, so an interface that binds the mover can have a higher one than the crystal and still carry more. A migration barrier leaves out the cost of forming the defect. Antisites weren't sought beside a guest, while one of the host's own defects stands for any small group that was found with that atom less or more. Guests weren't tried inside the liner or cap. This sort missed its lab check, of activation energies along wires' interfaces. Differences between liners or caps were off by 0.39 eV, or 128% of their measured size. Real liners and caps are often amorphous, and ours are crystals. The clean interface already has Ni on a site of the crystal's Al (2.8 Å from the plane). Sites here are named by their atoms in the clean cell. So a guest or vacancy in such an atom's place is really on the other sublattice, and its binding includes that antisite's removal, while the other element in its place restores the crystal's order."], "members": [{"member": "H as an interstitial", "r²SCAN": 0.65, "PBEsol": 0.74, "RPBE": 0.55}, {"member": "C as an interstitial", "note": "For C as an interstitial, at the interface: its lowest form also has Al of the clean cell over 0.7 Å from any site, as when the guest pushes an atom aside or takes its place, or the other material flexes. The relaxed hops of its routes don't pass that form, so its barriers assume equilibrium between the forms, and leaving it may take more.", "r²SCAN": 1.31, "PBEsol": 1.32, "RPBE": 1.14}, {"member": "N as an interstitial", "r²SCAN": 1.94, "PBEsol": 1.9, "RPBE": 1.78}, {"member": "O as an interstitial", "note": "For O as an interstitial, at the interface: its lowest form also has Ni of the clean cell over 0.7 Å from any site, as when the guest pushes an atom aside or takes its place, or the other material flexes. Its routes don't pass that form, so its barriers assume equilibrium between the forms, and leaving it may take more.", "r²SCAN": 1.35, "PBEsol": 1.3, "RPBE": 1.24}, {"member": "the Al interstitial", "note": "At the interface its lowest form is Al on Ni and what that has displaced, which in r²SCAN is 0.34 eV under the lowest listed one with no antisite. In the perfect crystal its lowest form is Al on Ni and what that has displaced, which in r²SCAN is 0.22 eV under the lowest listed one with no antisite. For the Al interstitial, at the interface: its lowest form has an atom on another element's site, and might come apart. For the Al interstitial, at the interface: its highest hop along [1-10] moves 6 atoms at once, by 7.3 Å in all, in a cell only 8.1 Å wide, so its barrier may depend on that width.", "r²SCAN": 1.93, "PBEsol": 1.74, "RPBE": 1.65}, {"member": "the Ni interstitial", "note": "For the Ni interstitial, at the interface: its highest hop along [1-10] moves 4 atoms at once, by 6.3 Å in all, in a cell only 8.1 Å wide, so its barrier may depend on that width.", "r²SCAN": 1.37, "PBEsol": 1.45, "RPBE": 1.13}], "agreement": {"margin": 0.05, "all methods": {"on_each_member's_sign": {"agree": 6, "disagree": 0}, "on_each_pair's_order": {"agree": 11, "disagree": 1, "too_close_to_tell": 3}}, "PBEsol against r²SCAN": {"on_each_member's_sign": {"agree": 6, "disagree": 0}, "on_each_pair's_order": {"agree": 12, "disagree": 0, "too_close_to_tell": 3}, "mean_difference": -0.0167, "mean_absolute_difference_as_percent_of_the_mean_size": 5.4, "mean_absolute_difference_in_changes_between_members_as_percent_of_their_mean_size": 22.1}, "RPBE against r²SCAN": {"on_each_member's_sign": {"agree": 6, "disagree": 0}, "on_each_pair's_order": {"agree": 11, "disagree": 0, "too_close_to_tell": 4}, "mean_difference": -0.177, "mean_absolute_difference_as_percent_of_the_mean_size": 12.4, "mean_absolute_difference_in_changes_between_members_as_percent_of_their_mean_size": 15.6}}}, {"quantity": "segregation energy of the lowest state, in eV (negative where it's bound)", "methods_and_checks": ["r²SCAN forms and saddles in the DFT code, from a learned potential's search, with the other methods as single points on those structures, scaled to their own lattices. They're at 0 K, with one defect in a small periodic cell. Each migration barrier counts from the lowest state in its own cell, so an interface that binds the mover can have a higher one than the crystal and still carry more. A migration barrier leaves out the cost of forming the defect. Antisites weren't sought beside a guest, while one of the host's own defects stands for any small group that was found with that atom less or more. Guests weren't tried inside the liner or cap. This sort missed its lab check, of activation energies along wires' interfaces. Differences between liners or caps were off by 0.39 eV, or 128% of their measured size. Real liners and caps are often amorphous, and ours are crystals. The clean interface already has Ni on a site of the crystal's Al (2.8 Å from the plane). Sites here are named by their atoms in the clean cell. So a guest or vacancy in such an atom's place is really on the other sublattice, and its binding includes that antisite's removal, while the other element in its place restores the crystal's order."], "members": [{"member": "H as an interstitial", "r²SCAN": -0.88, "PBEsol": -0.81, "RPBE": -0.77}, {"member": "C as an interstitial", "note": "For C as an interstitial, at the interface: its lowest form also has Al of the clean cell over 0.7 Å from any site, as when the guest pushes an atom aside or takes its place, or the other material flexes. The relaxed hops of its routes don't pass that form, so its barriers assume equilibrium between the forms, and leaving it may take more.", "r²SCAN": -1.94, "PBEsol": -1.82, "RPBE": -1.63}, {"member": "N as an interstitial", "r²SCAN": -2.21, "PBEsol": -2.01, "RPBE": -2.03}, {"member": "O as an interstitial", "note": "For O as an interstitial, at the interface: its lowest form also has Ni of the clean cell over 0.7 Å from any site, as when the guest pushes an atom aside or takes its place, or the other material flexes. Its routes don't pass that form, so its barriers assume equilibrium between the forms, and leaving it may take more.", "r²SCAN": -3.01, "PBEsol": -2.75, "RPBE": -2.79}, {"member": "the Al interstitial", "note": "At the interface its lowest form is Al on Ni and what that has displaced, which in r²SCAN is 0.34 eV under the lowest listed one with no antisite. In the perfect crystal its lowest form is Al on Ni and what that has displaced, which in r²SCAN is 0.22 eV under the lowest listed one with no antisite. For the Al interstitial, at the interface: its lowest form has an atom on another element's site, and might come apart. For the Al interstitial, at the interface: its highest hop along [1-10] moves 6 atoms at once, by 7.3 Å in all, in a cell only 8.1 Å wide, so its barrier may depend on that width. For the Al interstitial, in the perfect crystal: its lowest form has an atom on another element's site, and might come apart.", "r²SCAN": -5.29, "PBEsol": -5.19, "RPBE": -4.7}, {"member": "the Ni interstitial", "note": "For the Ni interstitial, at the interface: its highest hop along [1-10] moves 4 atoms at once, by 6.3 Å in all, in a cell only 8.1 Å wide, so its barrier may depend on that width.", "r²SCAN": -3.43, "PBEsol": -3.42, "RPBE": -3.04}], "agreement": {"margin": 0.05, "all methods": {"on_each_member's_sign": {"agree": 6, "disagree": 0}, "on_each_pair's_order": {"agree": 15, "disagree": 0}}, "PBEsol against r²SCAN": {"on_each_member's_sign": {"agree": 6, "disagree": 0}, "on_each_pair's_order": {"agree": 15, "disagree": 0}, "mean_difference": 0.127, "mean_absolute_difference_as_percent_of_the_mean_size": 4.5, "mean_absolute_difference_in_changes_between_members_as_percent_of_their_mean_size": 6.1}, "RPBE against r²SCAN": {"on_each_member's_sign": {"agree": 6, "disagree": 0}, "on_each_pair's_order": {"agree": 15, "disagree": 0}, "mean_difference": 0.3, "mean_absolute_difference_as_percent_of_the_mean_size": 10.7, "mean_absolute_difference_in_changes_between_members_as_percent_of_their_mean_size": 11.4}}}, {"quantity": "migration barrier in the easiest direction less the perfect crystal's, in eV", "methods_and_checks": ["r²SCAN forms and saddles in the DFT code, from a learned potential's search, with the other methods as single points on those structures, scaled to their own lattices. They're at 0 K, with one defect in a small periodic cell. Each migration barrier counts from the lowest state in its own cell, so an interface that binds the mover can have a higher one than the crystal and still carry more. A migration barrier leaves out the cost of forming the defect. Antisites weren't sought beside a guest, while one of the host's own defects stands for any small group that was found with that atom less or more. Guests weren't tried inside the liner or cap. This sort missed its lab check, of activation energies along wires' interfaces. Differences between liners or caps were off by 0.39 eV, or 128% of their measured size. Real liners and caps are often amorphous, and ours are crystals. The clean interface already has Ni on a site of the crystal's Al (2.8 Å from the plane). Sites here are named by their atoms in the clean cell. So a guest or vacancy in such an atom's place is really on the other sublattice, and its binding includes that antisite's removal, while the other element in its place restores the crystal's order."], "members": [{"member": "H as an interstitial", "r²SCAN": 0.1, "PBEsol": 0.18, "RPBE": 0.05}, {"member": "C as an interstitial", "note": "For C as an interstitial, at the interface: its lowest form also has Al of the clean cell over 0.7 Å from any site, as when the guest pushes an atom aside or takes its place, or the other material flexes. The relaxed hops of its routes don't pass that form, so its barriers assume equilibrium between the forms, and leaving it may take more.", "r²SCAN": 0.88, "PBEsol": 0.9, "RPBE": 0.73}, {"member": "N as an interstitial", "r²SCAN": 1.4, "PBEsol": 1.39, "RPBE": 1.38}, {"member": "O as an interstitial", "note": "For O as an interstitial, at the interface: its lowest form also has Ni of the clean cell over 0.7 Å from any site, as when the guest pushes an atom aside or takes its place, or the other material flexes. Its routes don't pass that form, so its barriers assume equilibrium between the forms, and leaving it may take more.", "r²SCAN": 1.29, "PBEsol": 1.14, "RPBE": 1.15}, {"member": "the Al interstitial", "note": "At the interface its lowest form is Al on Ni and what that has displaced, which in r²SCAN is 0.34 eV under the lowest listed one with no antisite. In the perfect crystal its lowest form is Al on Ni and what that has displaced, which in r²SCAN is 0.22 eV under the lowest listed one with no antisite. For the Al interstitial, at the interface: its lowest form has an atom on another element's site, and might come apart. For the Al interstitial, at the interface: its highest hop along [1-10] moves 6 atoms at once, by 7.3 Å in all, in a cell only 8.1 Å wide, so its barrier may depend on that width. For the Al interstitial, in the perfect crystal: its lowest form has an atom on another element's site, and might come apart.", "r²SCAN": 1.55, "PBEsol": 1.42, "RPBE": 1.36}, {"member": "the Ni interstitial", "note": "For the Ni interstitial, at the interface: its highest hop along [1-10] moves 4 atoms at once, by 6.3 Å in all, in a cell only 8.1 Å wide, so its barrier may depend on that width.", "r²SCAN": 1.15, "PBEsol": 1.25, "RPBE": 0.95}], "agreement": {"margin": 0.05, "all methods": {"on_each_member's_sign": {"agree": 5, "disagree": 0, "too_close_to_tell": 1}, "on_each_pair's_order": {"agree": 13, "disagree": 1, "too_close_to_tell": 1}}, "PBEsol against r²SCAN": {"on_each_member's_sign": {"agree": 6, "disagree": 0}, "on_each_pair's_order": {"agree": 13, "disagree": 1, "too_close_to_tell": 1}, "mean_difference": -0.015, "mean_absolute_difference_as_percent_of_the_mean_size": 7.7, "mean_absolute_difference_in_changes_between_members_as_percent_of_their_mean_size": 21.3}, "RPBE against r²SCAN": {"on_each_member's_sign": {"agree": 5, "disagree": 0, "too_close_to_tell": 1}, "on_each_pair's_order": {"agree": 14, "disagree": 0, "too_close_to_tell": 1}, "mean_difference": -0.125, "mean_absolute_difference_as_percent_of_the_mean_size": 11.8, "mean_absolute_difference_in_changes_between_members_as_percent_of_their_mean_size": 14.9}}}, {"quantity": "activation energy of that mover's dilute flux in the easiest direction less the perfect crystal's, in eV (with the segregation energy counted)", "methods_and_checks": ["r²SCAN forms and saddles in the DFT code, from a learned potential's search, with the other methods as single points on those structures, scaled to their own lattices. They're at 0 K, with one defect in a small periodic cell. Each migration barrier counts from the lowest state in its own cell, so an interface that binds the mover can have a higher one than the crystal and still carry more. A migration barrier leaves out the cost of forming the defect. Antisites weren't sought beside a guest, while one of the host's own defects stands for any small group that was found with that atom less or more. Guests weren't tried inside the liner or cap. This sort missed its lab check, of activation energies along wires' interfaces. Differences between liners or caps were off by 0.39 eV, or 128% of their measured size. Real liners and caps are often amorphous, and ours are crystals. The clean interface already has Ni on a site of the crystal's Al (2.8 Å from the plane). Sites here are named by their atoms in the clean cell. So a guest or vacancy in such an atom's place is really on the other sublattice, and its binding includes that antisite's removal, while the other element in its place restores the crystal's order."], "members": [{"member": "H as an interstitial", "r²SCAN": -0.78, "PBEsol": -0.63, "RPBE": -0.72}, {"member": "C as an interstitial", "note": "For C as an interstitial, at the interface: its lowest form also has Al of the clean cell over 0.7 Å from any site, as when the guest pushes an atom aside or takes its place, or the other material flexes. The relaxed hops of its routes don't pass that form, so its barriers assume equilibrium between the forms, and leaving it may take more.", "r²SCAN": -1.06, "PBEsol": -0.91, "RPBE": -0.9}, {"member": "N as an interstitial", "r²SCAN": -0.81, "PBEsol": -0.63, "RPBE": -0.66}, {"member": "O as an interstitial", "note": "For O as an interstitial, at the interface: its lowest form also has Ni of the clean cell over 0.7 Å from any site, as when the guest pushes an atom aside or takes its place, or the other material flexes. Its routes don't pass that form, so its barriers assume equilibrium between the forms, and leaving it may take more.", "r²SCAN": -1.72, "PBEsol": -1.61, "RPBE": -1.64}, {"member": "the Al interstitial", "note": "At the interface its lowest form is Al on Ni and what that has displaced, which in r²SCAN is 0.34 eV under the lowest listed one with no antisite. In the perfect crystal its lowest form is Al on Ni and what that has displaced, which in r²SCAN is 0.22 eV under the lowest listed one with no antisite. For the Al interstitial, at the interface: its lowest form has an atom on another element's site, and might come apart. For the Al interstitial, at the interface: its highest hop along [1-10] moves 6 atoms at once, by 7.3 Å in all, in a cell only 8.1 Å wide, so its barrier may depend on that width. For the Al interstitial, in the perfect crystal: its lowest form has an atom on another element's site, and might come apart.", "r²SCAN": -3.73, "PBEsol": -3.77, "RPBE": -3.34}, {"member": "the Ni interstitial", "note": "For the Ni interstitial, at the interface: its highest hop along [1-10] moves 4 atoms at once, by 6.3 Å in all, in a cell only 8.1 Å wide, so its barrier may depend on that width.", "r²SCAN": -2.28, "PBEsol": -2.17, "RPBE": -2.08}], "agreement": {"margin": 0.05, "all methods": {"on_each_member's_sign": {"agree": 6, "disagree": 0}, "on_each_pair's_order": {"agree": 14, "disagree": 0, "too_close_to_tell": 1}}, "PBEsol against r²SCAN": {"on_each_member's_sign": {"agree": 6, "disagree": 0}, "on_each_pair's_order": {"agree": 14, "disagree": 0, "too_close_to_tell": 1}, "mean_difference": 0.11, "mean_absolute_difference_as_percent_of_the_mean_size": 7.1, "mean_absolute_difference_in_changes_between_members_as_percent_of_their_mean_size": 6.4}, "RPBE against r²SCAN": {"on_each_member's_sign": {"agree": 6, "disagree": 0}, "on_each_pair's_order": {"agree": 14, "disagree": 0, "too_close_to_tell": 1}, "mean_difference": 0.173, "mean_absolute_difference_as_percent_of_the_mean_size": 10.0, "mean_absolute_difference_in_changes_between_members_as_percent_of_their_mean_size": 10.2}}}]}